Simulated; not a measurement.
{"film": "amorphous In–La oxide (In:La = 5:1)", "atoms_in_a_cell": {"In": 50, "La": 10, "O": 90}, "method": "Plane-wave PAW calculations in our DFT code, on periodic amorphous cells of 52 to 72 metal atoms, which a learned potential quenched and r²SCAN relaxed. The other methods are single points there, and the nuclei are at rest. DD-PBE0 has 1/ε∞ of exact exchange, and HISS is a double range-separated hybrid. DD-RSH-CAM has Thomas and Fermi's range here, counting any filled outer d shells, which isn't fitted to ε(q) as the published method's is. In the gaps that share is 0.245 and that range 1.25 Å⁻¹, while for ε∞ DD-PBE0's share is 1.11 over r²SCAN's ε∞ of the cell. The structures are from the one k-point (¼, ¼, ¼), and the levels and masses from a 2×2×2 mesh that includes Γ. Permittivities are by perturbation theory, with the field on a shifted 2×2×2 mesh in r²SCAN, and at that one k-point in DD-PBE0, which lowered a hybrid's ε∞ by 1% in a cell of InGaZnO₄. The middle of the smooth cutoff is at 540 eV, or 510 in the hybrids and 570 in TASK, and the ageing's trials were at 330.", "film's_making": "The film is modelled by 6 cubic and periodic cells of 150 atoms, with no surface and no hydrogen of their own. They're fully oxidised (In at +3, La at +3), so no cation dopes them, and they have no carriers. A learned potential cooled each from a melt, at 30 K/ps from 1,900 to 700 K, at no pressure. Its cations began mixed at random, and cells so small can't show whether they would separate. r²SCAN relaxed the cells to zero pressure, though a cube keeps a shear stress, mostly of 1 to 2 GPa, and aged them: it put a vacancy (neutral, and +2) or a proton at each O, or a hydride beside each metal atom, relaxed, undid that and relaxed again, and kept forms that were over 0.04 eV lower with no O–O or metal–metal bond. A wider search can still find lower ones. A sputtered or ALD film isn't made so, and its structure may differ.", "definitions": "The gap is from the highest filled level to the lowest empty one. The former is a localised tail state, so it isn't a Tauc gap. An edge's zero is the electrostatic potential within 0.5 Å of the O nuclei, less the free atom's, as a mean. It depends on the PAW datasets, so only changes between films in one method mean anything. Those aren't band offsets, since the zero moves with O's neighbours, as a core level does. The mass is the mean of three at the conduction band's minimum, with no carriers. The ions' part is harmonic and at fixed strain, and one soft mode can raise it greatly, so a film's is its cells' median. A metal atom is bonded to each O within 2.65 Å for In and 3.2 Å for La. The number of atoms that a state is spread over is the inverse of the sum of their shares' squares. Bragg strength is the mean of the three largest |⟨exp(ik·r)⟩|², and crystal-like atoms are counted by Steinhardt's q₆, each for the more ordered of the cations and the anions. A cell that passed 0.35 or 25% was dropped.", "known_errors": "The following tests are of the same methods in amorphous In–Ga–Zn oxides, and not in this film. In one cell of InGaZnO₄, Γ alone gave gaps within 0.05 eV (1.1%) of this mesh's in r²SCAN, TASK, HSE06, PBE0, DD-RSH-CAM and G₀W₀, and finer meshes raised r²SCAN's ε∞ by 0.4%. G₀W₀'s gap there, at Γ, was 21% wider from HSE06 than from r²SCAN. Before any ageing, eight cells of InGaZnO₄ that were three times as large had mean gaps at Γ 11 ± 4% narrower in r²SCAN and 7 ± 2% in HSE06 than eight of 168 atoms (with standard errors). So the gap isn't converged in size, probably since a larger cell holds a deeper tail state. In r²SCAN those cells were 1.3 ± 0.8% denser, and their mean bonds 0.1 to 0.2% longer. For ten cells drawn at random across the films, r²SCAN in VASP (at 600 eV, with its own PAW datasets) gave gaps at Γ 1.2 to 2.7% narrower than our DFT code's, and pressures of 0.8 to 1.1 GPa, which our DFT code's stiffnesses turn into 0.8 to 1.2% more volume. With harder datasets, at 750 eV and Γ alone, one of them had −0.6 GPa.", "lab_check": "Measured amorphous oxides with Sn, Si or Mg were compared with the nearest of our films, or with a mean of two. Films with W, Al, Hf or any other added cation weren't checked, nor were any masses, edges or permittivities. Four densities, of In–Si and In–Sn oxides, were 7.2% off in r²SCAN (root mean square), and their changes by 60% of the measured ones, which misses our bars of 5 and 50%. In–Si's three were 5 to 9% too high and In–Sn's 4% too low, but they were measured in different ways. With no bar set, ours were 16 and 21% denser than an ALD Sn–Zn oxide and SnO₂ from solution. The peaks of nine In–O, Sn–O and Zn–O bond lengths were 0.8% off (root mean square), within our bar of 2%. Against six measured gaps of oxides with Sn or Mg, HSE06's were 17 to 45% too narrow (31% on average), which misses our bar of 15%, r²SCAN's 63% and TASK's 36%, while DD-RSH-CAM's were on average 18% too wide. HISS's and DD-PBE0's were 12 and 15% off, either way (root mean squares). No method gave the changes from film to film better than guessing none, though the papers' ways of reading a gap differ by about as much as their films do. A measured gap is an extrapolated onset, which leaves out the tail states that set these.", "cell": 3, "structure_in_r²SCAN": {"cube's_side_Å": 12.749, "positions_Å": ["In 11.867 11.563 4.521", "In 0.680 5.642 7.548", "In 0.320 2.401 12.176", "In 3.651 3.694 0.269", "In 3.632 7.853 1.702", "In 7.997 5.884 10.344", "In 0.301 9.026 12.680", "In 7.785 6.857 0.434", "In 9.975 9.227 2.397", "In 2.493 0.029 5.825", "In 10.979 6.746 12.452", "In 11.754 12.217 1.236", "In 3.397 7.809 8.305", "In 0.820 1.931 2.704", "In 5.739 5.494 2.907", "In 8.696 0.507 0.092", "In 8.675 0.587 6.155", "In 1.632 6.147 11.194", "In 6.774 8.919 3.199", "In 7.442 10.433 6.465", "In 3.271 6.235 5.133", "In 6.181 3.409 5.637", "In 1.101 9.586 6.673", "In 10.649 2.265 3.881", "In 7.601 2.568 2.882", "In 10.479 1.324 10.424", "In 4.720 6.574 11.947", "In 3.990 9.435 4.859", "In 1.758 2.437 9.390", "In 11.884 1.898 7.568", "In 5.491 0.528 0.937", "In 1.083 4.980 1.257", "In 4.263 10.956 8.350", "In 4.045 2.695 3.288", "In 12.738 8.250 9.385", "In 8.427 11.975 3.291", "In 3.788 0.374 10.948", "In 7.909 3.002 8.443", "In 2.561 3.136 6.406", "In 5.310 1.251 8.141", "In 7.445 12.145 9.922", "In 6.437 8.787 9.670", "In 11.317 4.500 9.743", "In 3.087 9.778 11.234", "In 9.464 7.878 8.652", "In 12.609 4.863 4.495", "In 10.655 7.952 5.778", "In 9.659 3.929 0.408", "In 9.170 5.924 3.542", "In 5.362 12.541 4.059", "La 6.625 2.902 11.650", "La 4.514 4.569 9.032", "La 6.939 6.978 6.275", "La 9.965 4.575 6.621", "La 10.663 10.880 7.778", "La 0.264 8.236 3.360", "La 0.418 11.850 10.583", "La 2.680 11.385 1.711", "La 9.726 9.854 11.701", "La 6.150 10.251 0.233", "O 1.710 1.107 11.050", "O 8.925 8.987 6.721", "O 3.432 6.430 10.040", "O 9.602 9.759 9.472", "O 6.034 9.097 5.224", "O 5.184 3.758 1.798", "O 1.631 10.708 12.404", "O 11.253 8.424 1.002", "O 12.130 9.460 5.423", "O 10.582 7.635 3.668", "O 3.037 6.072 0.518", "O 2.679 1.829 4.746", "O 8.363 11.976 7.841", "O 10.486 4.421 4.269", "O 11.586 8.379 11.099", "O 4.811 4.507 11.473", "O 1.755 4.050 11.961", "O 6.131 9.956 7.955", "O 1.400 7.660 7.774", "O 12.712 2.817 4.364", "O 9.332 12.335 10.924", "O 2.784 11.469 9.925", "O 7.193 1.769 1.068", "O 9.103 6.485 5.714", "O 0.138 6.002 9.638", "O 6.489 7.240 11.149", "O 0.841 11.611 5.753", "O 0.328 6.578 0.081", "O 6.823 4.316 9.625", "O 9.162 2.290 11.827", "O 3.580 11.452 4.411", "O 10.329 2.048 6.134", "O 6.512 11.845 2.333", "O 12.054 4.012 7.669", "O 1.054 0.228 1.537", "O 12.556 3.244 1.273", "O 1.550 8.337 10.930", "O 12.449 2.721 10.125", "O 4.323 9.110 9.642", "O 3.886 2.110 9.547", "O 2.405 3.301 2.050", "O 9.578 2.778 2.085", "O 9.120 7.344 11.560", "O 7.873 4.843 12.259", "O 0.773 5.974 3.043", "O 1.786 8.951 1.756", "O 2.230 8.264 4.910", "O 5.816 6.709 1.134", "O 4.254 6.942 3.489", "O 7.241 10.186 10.928", "O 4.555 4.458 4.594", "O 1.745 4.955 5.717", "O 4.217 11.703 12.667", "O 1.308 1.627 7.398", "O 4.602 3.032 7.056", "O 7.472 4.541 6.882", "O 12.006 6.201 5.983", "O 11.531 0.252 8.841", "O 4.290 8.673 12.547", "O 11.800 10.487 2.722", "O 4.416 6.535 6.974", "O 6.840 12.489 12.180", "O 8.566 9.959 3.726", "O 8.751 1.162 4.042", "O 5.885 1.885 4.137", "O 9.482 5.921 1.430", "O 7.258 6.951 3.636", "O 9.926 2.819 8.923", "O 4.482 1.820 12.361", "O 9.711 5.737 9.011", "O 6.999 1.556 9.642", "O 11.727 0.539 3.210", "O 7.088 1.808 6.870", "O 0.231 10.263 8.602", "O 8.024 8.903 1.222", "O 7.399 4.359 3.877", "O 7.446 7.266 8.614", "O 2.202 4.214 8.321", "O 10.136 11.821 5.621", "O 4.180 12.634 6.996", "O 11.719 0.802 12.160", "O 10.998 4.746 11.802", "O 4.080 0.639 2.476", "O 7.109 12.006 5.144", "O 4.805 9.509 2.572", "O 11.787 10.859 12.333", "O 9.555 11.911 1.432", "O 5.335 12.324 9.557", "O 11.300 8.167 7.822", "O 3.228 9.678 7.001"], "greatest_shear_stress_from_being_held_cubic_GPa": 1.5}, "network_in_r²SCAN": {"percent_of_atoms_by_their_number_of_bonds": {"In": {"5": 46, "6": 52, "7": 2}, "La": {"7": 70, "8": 30}, "O": {"3": 18, "4": 74, "5": 8}}, "bonds'_quartiles_Å": {"In–O": [2.123, 2.173, 2.226], "La–O": [2.428, 2.512, 2.653]}, "percent_of_linked_polyhedra_that_share": {"a corner": 64, "an edge": 32, "a face": 3}, "radius_of_a_cell's_widest_void_to_the_nuclei_Å": 2.4, "Bragg_strength": 0.27, "percent_of_crystal-like_atoms": 8, "mean_Bader_charges_e": {"In": 1.91, "La": 2.16, "O": -1.3}}, "edge_states_in_HSE06": {"highest_filled": {"atoms_that_it_is_spread_over": 12, "percent_on": {"In": 6, "La": 1, "O": 93}}, "lowest_empty": {"atoms_that_it_is_spread_over": 129, "percent_on": {"In": 41, "La": 3, "O": 56}}}, "warnings_on_these_values": ["permittivities: soft_polar_mode", "DD-PBE0's ε∞: coarse_field_mesh"], "values": {"gap, in eV": {"r²SCAN": 1.56, "TASK": 2.44, "HSE06": 2.43, "HISS": 3.25, "DD-PBE0": 3.08, "DD-RSH-CAM": 3.73}, "valence edge against a reference at the O atoms, in eV": {"r²SCAN": -10.59, "TASK": -11.14, "HSE06": -11.24, "HISS": -12.24, "DD-PBE0": -11.62, "DD-RSH-CAM": -12.32}, "conduction edge against a reference at the O atoms, in eV": {"r²SCAN": -9.03, "TASK": -8.7, "HSE06": -8.81, "HISS": -8.99, "DD-PBE0": -8.54, "DD-RSH-CAM": -8.58}, "electron's effective mass, in m₀": {"r²SCAN": 0.26, "TASK": 0.307, "HSE06": 0.27}, "optical permittivity ε∞": {"r²SCAN": 4.48, "DD-PBE0": 4.1}, "ions' part of the static permittivity": {"r²SCAN": 13.1}, "density, in g/cm³": {"r²SCAN": 6.87}, "mean In–O bond, in Å": {"r²SCAN": 2.184}, "mean La–O bond, in Å": {"r²SCAN": 2.556}, "mean number of bonds of In": {"r²SCAN": 5.56}, "mean number of bonds of La": {"r²SCAN": 7.3}, "mean number of bonds of O": {"r²SCAN": 3.9}}, "ageing_in_r²SCAN": {"trials": 908, "distinct_lower_forms_found,_summed_over_their_rounds": 12, "lower_forms_taken": 2, "each_cell's_fall_in_energy_eV": [1.57], "like_trials_afterwards_at_random_sites": 24, "falls_of_over_0.04_eV_in_those": []}, "note_on_the_runs": "A run of the ageing, or of its test, holds up to about 50 relaxations, of which only the longest gives the steps and atoms below. A figure in a warning there is one run's.", "run_times": ["anneals by molecular dynamics, and relaxations with a learned potential, and not DFT, 3 runs (150 atoms): 43 to 339 s each on one shared H100.", "r²SCAN relaxation of the atoms and the volume, in our DFT code, 3 runs (150 atoms): 71 to 265 s each on 16 vCPUs (AMD EPYC, Intel Xeon).", "rough r²SCAN relaxations that age the cell, in our DFT code, 303 runs (149 to 151 atoms): 188 to 1,713 s each on 8 vCPUs (AMD EPYC, Intel Xeon).", "r²SCAN relaxations of the ageing's lower forms, in our DFT code, 2 runs (150 atoms): 50 to 684 s each on 16 vCPUs (AMD EPYC, Intel Xeon).", "permittivities by perturbation theory, in r²SCAN and then DD-PBE0, in our DFT code (150 atoms): 75 s on one H100.", "single points in r²SCAN, TASK, HSE06, HISS, DD-PBE0, DD-RSH-CAM, with the search for lower states, in our DFT code (150 atoms): 6,487 s on 32 vCPUs (Intel Xeon).", "effective masses by perturbation theory, in r²SCAN, TASK and HSE06, in our DFT code (150 atoms): 436 s on 32 vCPUs (Intel Xeon).", "r²SCAN relaxations that test the cell's ageing, in our DFT code (151 atoms): 2,141 s on 16 vCPUs (AMD EPYC)."]}